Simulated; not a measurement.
{"property": "segregation of a dopant, solute or vacancy to a planar fault", "host": "AlN", "host_structure": "zinc-blende", "fault": "intrinsic stacking fault on (1 1 1)", "guest": "In on a site of Al, neutral", "series": ["Guests on sites of Al at the intrinsic stacking fault on (1 1 1) in zinc-blende AlN"], "definition": "A segregation energy is that of the cell with the guest at a site, less that with it at the reference, 12.9 Å from the fault's middle. A negative one means that the fault binds the guest. The record is for this charge alone, which needn't be the stable one.", "method": "r²SCAN in VASP 6.6.1, with plane waves and PAW, in a fixed periodic cell of 264 sites, in which the faults lie 28 Å apart and the guest 10.7 Å from its images. The learned potential PET-MAD, which knows no charge, relaxed 24 starts, with the guest or its neighbours pushed off each site. r²SCAN relaxed every atom, from each ideal site, shaken and without symmetry. It took the PAW files N, Al and In_d, and our own optimiser moved the atoms. Any Bader charges are critic2's, on VASP's grid, and any moments are within the PAW spheres. The plane waves had a cutoff of 500 eV, with Gaussian smearing of 0.01 eV, and energies are taken to zero width. The k-mesh was 2×2×1, shifted off Γ. Each final structure was run with and without spin, unless it had closed shells and a gap of over 0.4 eV, and the lower state kept. HSE06 and PBEsol repeated the main sites as single points on r²SCAN's structures, at 500 and 500 eV. The structures were scaled by 1.002 for PBEsol, which brings the pure host to that functional's own volume. HSE06 began from r²SCAN's spin, at the one k-point (¼, ¼, ¼) and with a coarser grid for the orbitals, and its energies add r²SCAN's change from those to its own mesh and grid. There is no spin–orbit coupling, and no vibration or temperature. Neighbours are listed out to 2.31 Å, or to 1.22 times the nearest one's distance if that is more. The clean fault's and the perfect crystal's values are from smaller cells, with their own meshes and cutoffs.", "known_errors": "No segregation energy has been checked against a measurement. Wider or longer cells moved ten guests' energies by 0.003 eV (3%) on average, and at most by 0.019. A search with about three times the starts, and harder shakes, changed one of 32 cases drawn at random by over 0.01 eV: an interstitial H, by 0.08. None of those guests had a lone pair. Any checks and tests that are quoted were made in another program, our DFT code, on like cells. On 33 cases in semiconductors, the two programs' segregation energies differed on average by 0.005 eV (2%) in r²SCAN and 0.004 (2%) in HSE06, and at most by 0.04 of 1.5 eV.", "segregation_energy_on_the_site_nearest_the_fault's_middle_eV": {"r2SCAN": 0.152, "HSE06": 0.149, "PBEsol": 0.15}, "agreement": "The methods agree on the sign. They span 0.003, or 2% of their mean size.", "lowest_site_near_the_fault": {"height_ang": -4.71, "segregation_energy_eV": {"r2SCAN": -0.001, "HSE06": -0.004, "PBEsol": -0.002}}, "sites": [{"height_ang": 0.31, "segregation_energy_eV": {"r2SCAN": 0.152, "HSE06": 0.149, "PBEsol": 0.15}, "r2SCAN": {"without_the_guest": {"stacking": "hexagonal", "neighbours_ang": "4 N at 1.887"}, "neighbours_ang": "4 N at 2.094", "move_off_the_site_ang": 0.01, "bader_charge_e": 1.5, "gap_on_a_mesh_that_misses_the_band_edges_eV": 4.23}}, {"height_ang": -2.19, "segregation_energy_eV": {"r2SCAN": 0.065, "HSE06": 0.062, "PBEsol": 0.059}, "r2SCAN": {"without_the_guest": {"stacking": "hexagonal", "neighbours_ang": "1 N at 1.884, 3 N at 1.890"}, "neighbours_ang": "4 N at 2.096", "move_off_the_site_ang": 0.01, "bader_charge_e": 1.5, "gap_on_a_mesh_that_misses_the_band_edges_eV": 4.24}}, {"height_ang": 2.81, "segregation_energy_eV": {"r2SCAN": 0.087}, "r2SCAN": {"without_the_guest": {"stacking": "cubic", "neighbours_ang": "3 N at 1.887, 1 N at 1.895"}, "neighbours_ang": "3 N at 2.095, 1 N at 2.100", "move_off_the_site_ang": 0.02, "bader_charge_e": 1.5, "gap_on_a_mesh_that_misses_the_band_edges_eV": 4.16}}, {"height_ang": -4.71, "segregation_energy_eV": {"r2SCAN": -0.001, "HSE06": -0.004, "PBEsol": -0.002}, "r2SCAN": {"without_the_guest": {"stacking": "cubic", "neighbours_ang": "4 N at 1.891"}, "neighbours_ang": "3 N at 2.096, 1 N at 2.107", "move_off_the_site_ang": 0.0, "bader_charge_e": 1.5, "gap_on_a_mesh_that_misses_the_band_edges_eV": 4.23}}, {"height_ang": -12.28, "segregation_energy_eV": {"r2SCAN": 0.001}, "r2SCAN": {"without_the_guest": {"stacking": "cubic", "neighbours_ang": "4 N at 1.891"}, "neighbours_ang": "3 N at 2.096, 1 N at 2.105", "move_off_the_site_ang": 0.0, "bader_charge_e": 1.5, "gap_on_a_mesh_that_misses_the_band_edges_eV": 4.22}}, {"height_ang": 12.9, "role": "the reference", "stands_at_eV": 0.0, "r2SCAN": {"without_the_guest": {"stacking": "cubic", "neighbours_ang": "4 N at 1.891"}, "neighbours_ang": "3 N at 2.096, 1 N at 2.105", "move_off_the_site_ang": 0.01, "bader_charge_e": 1.5, "gap_on_a_mesh_that_misses_the_band_edges_eV": 4.2}}], "change_in_the_fault's_energy_for_each_percent_of_those_sites_mJ_per_m2": {"about": "It's an estimate for dilute guests spread at random, with no segregation. One part sums the energies on the 4 atomic planes of Al nearest the fault, and is uncertain by about 0.4, from the reference alone. The other is from the fault's own stress, as each per cent changes the lattice by +0.143%, taken as alike along all axes.", "r2SCAN": 3.0, "its_parts": {"from_the_sites": 5.9, "from_the_lattice": -2.9}}, "relaxation_volume_at_the_reference_from_the_cell's_pressure_r2SCAN_ang3": 8.9, "clean_fault_r2SCAN": {"energy_mJ_per_m2": -166, "expansion_along_the_normal_ang": -0.045, "volume_for_each_site_ang3": 10.4}, "perfect_crystal_r2SCAN": {"space_group": "F-43m (216)", "unstrained_cell_to_which_the_indices_refer": {"a_ang": 4.368, "b_ang": 4.368, "c_ang": 4.368, "alpha": 90.0, "beta": 90.0, "gamma": 90.0}, "bulk_modulus_at_fixed_shape_and_sites_GPa": 212, "unstrained_gap_on_its_own_denser_mesh_eV": 3.94}, "structures_r2SCAN": {"about": "The atoms are those nearest the guest, in Å from it, with z along the fault's normal.", "cell_ang": [[9.265, -5.349, 0.0], [0.0, 10.698, 0.0], [0.0, 0.0, 27.693]], "at_a_height_of_0.31_ang": ["In 0.000 0.000 0.000", "N 0.000 0.000 2.093", "N -1.709 -0.987 -0.701", "N 0.000 1.973 -0.701", "N 1.709 -0.987 -0.701", "N 0.000 0.000 -3.126", "Al -1.567 -0.905 2.553", "Al 0.000 1.809 2.553", "Al 1.567 -0.905 2.553", "Al -1.557 2.718 -0.013", "Al 1.557 2.718 -0.013", "Al 3.133 -0.011 -0.013", "Al -1.575 -2.708 -0.013", "Al 1.576 -2.708 -0.013", "Al -3.132 -0.011 -0.013", "Al -1.574 -0.909 -2.554", "Al 0.000 1.817 -2.554", "Al 1.574 -0.909 -2.554"], "at_the_reference": ["In 0.000 0.000 0.000", "N 1.712 0.988 -0.698", "N 0.001 -1.977 -0.698", "N -1.712 0.988 -0.698", "N 0.002 0.000 2.105", "Al 1.575 2.711 -0.002", "Al -1.560 -2.719 -0.002", "Al -3.135 0.006 -0.001", "Al -1.573 2.712 -0.002", "Al 3.136 0.007 -0.002", "Al 1.562 -2.719 -0.002", "Al 1.574 0.908 -2.563", "Al 0.000 -1.818 -2.563", "Al -1.563 -0.904 2.572", "Al 0.002 1.807 2.572", "Al -1.575 0.908 -2.564", "Al 1.567 -0.904 2.572"]}, "run_times": ["r²SCAN relaxation of the perfect crystal, in VASP (2 atoms): 113 s on 16 vCPUs (Intel Xeon).", "r²SCAN relaxation of a fault, with single points of it and of the perfect crystal, in VASP (22 atoms): 637 s on 32 vCPUs (AMD EPYC).", "a search of a guest's sites and forms on the learned potential PET-MAD (264 atoms): 232 s on 16 vCPUs (AMD EPYC).", "r²SCAN runs of the wide cell without a guest, in VASP, 2 runs (264 atoms): 1,064 to 8,122 s each on 32 vCPUs (AMD EPYC).", "r²SCAN relaxation and single point of a guest at one site, in VASP, 6 runs (264 atoms): 2,888 to 5,194 s each on 32 vCPUs (AMD EPYC, Intel Xeon).", "HSE06 single points on r²SCAN's structures, in VASP, 4 runs (264 atoms): 3,408 to 4,121 s each on 32 vCPUs (AMD EPYC, Intel Xeon).", "PBEsol search for the perfect crystal's volume, in VASP (2 atoms): 26 s on 16 vCPUs (AMD EPYC).", "PBEsol single points on r²SCAN's structures, in VASP, 4 runs (264 atoms): 533 to 671 s each on 32 vCPUs (AMD EPYC, Intel Xeon)."]}